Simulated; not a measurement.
{"series": "incorporation of an adatom, as the crystal changes (dopant: Zn; its sublattice: cation sites; face: (110); cover: none)", "what_changes": "the crystal", "about": "These values are gathered from the members' own records, and the series may have further members that aren't given here. A pair of members is compared in the methods that have both. The methods disagree on it if two put it in opposite orders, each by more than any stated margin, and it's otherwise too close to tell if one is within that margin. Signs are counted likewise. A percentage is null where the mean size is within the margin. Agreement between methods doesn't show that they're right.", "quantities": [{"quantity": "the incorporation energy, in eV", "methods_and_checks": ["Plane-wave PAW DFT on slabs in VASP 6.6.1, with no zero-point terms. A learned potential proposed the structures, r²SCAN+rVV10 converged them, and any other method is a single point on those. This sort of energy hasn't been checked against measurements. These checks, and any counts of repeated searches, are from calculations in our DFT code, another code. On our DFT code's structures for 81 cases, VASP's barriers and energies differed from that code's by a mean 0.016 eV in r²SCAN+rVV10 (1.4% of their mean size), by 0.009 eV or less in HSE06-D3(BJ) and RPBE (under 1%), and by 0.031 eV in rev-vdW-DF2 (3%). In the 38 quickest of 64 cases that were repeated whole, r²SCAN+rVV10's values differed by a median 0.013 eV (1%). But three of those searches ended with another path or site, and had values up to fourfold, or 1.5 eV, apart. RPBE has no dispersion term, so can put a state that dispersion binds, as it does a large adsorbed molecule, far too high. The methods' agreement is therefore also counted without it."], "members": [{"member": "AlAs", "r²SCAN+rVV10": 0.14, "HSE06-D3(BJ)": 0.11, "rev-vdW-DF2": 0.22, "RPBE": 0.22}, {"member": "GaP", "r²SCAN+rVV10": -0.27, "HSE06-D3(BJ)": -0.26, "rev-vdW-DF2": -0.23, "RPBE": -0.22}], "agreement": {"margin": 0.03, "all methods but RPBE": {"on_each_member's_sign": {"agree": 2, "disagree": 0}, "on_each_pair's_order": {"agree": 1, "disagree": 0}}, "all methods": {"on_each_member's_sign": {"agree": 2, "disagree": 0}, "on_each_pair's_order": {"agree": 1, "disagree": 0}}, "HSE06-D3(BJ) against r²SCAN+rVV10": {"on_each_member's_sign": {"agree": 2, "disagree": 0}, "on_each_pair's_order": {"agree": 1, "disagree": 0}, "mean_difference": -0.01, "mean_absolute_difference_as_percent_of_the_mean_size": 9.8, "mean_absolute_difference_in_changes_between_members_as_percent_of_their_mean_size": 9.8}, "rev-vdW-DF2 against r²SCAN+rVV10": {"on_each_member's_sign": {"agree": 2, "disagree": 0}, "on_each_pair's_order": {"agree": 1, "disagree": 0}, "mean_difference": 0.06, "mean_absolute_difference_as_percent_of_the_mean_size": 29.3, "mean_absolute_difference_in_changes_between_members_as_percent_of_their_mean_size": 9.8}, "RPBE against r²SCAN+rVV10": {"on_each_member's_sign": {"agree": 2, "disagree": 0}, "on_each_pair's_order": {"agree": 1, "disagree": 0}, "mean_difference": 0.065, "mean_absolute_difference_as_percent_of_the_mean_size": 31.7, "mean_absolute_difference_in_changes_between_members_as_percent_of_their_mean_size": 7.3}}}]}